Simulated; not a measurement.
{"material": "amorphous Ge₂₄Sb₂₀Se₅₀.₄Te₅.₆", "family": "chalcogenide glasses", "design": {"Ge": 24, "As": 0, "Sb": 20, "Si": 0, "Ga": 0, "chalcogens": {"Se": 90, "Te": 10}}, "nominal_atomic_percent": {"Ge": 24, "Sb": 20, "Se": 50.4, "Te": 5.6}, "method": "One small cell of this glass, which a learned potential quenched from the melt. r²SCAN-D3 in the DFT code relaxed the atoms without spin, in a cell whose volume the potential had set, and HSE06 was run on the result. A gap lies between a cell's highest filled and lowest empty levels at Γ. The gap without tail states leaves about four orbitals per hundred atoms out of each band. The formation energy is from the elements' crystals, with no correction. The quench is many orders of magnitude faster than any real melt's, and the glass has no hydrogen or pores, so a deposited film may be denser or lighter. This composition may crystallise or unmix when it is really melted. In tests r²SCAN-D3 lowered the potential's resting cells by 20 to 75 meV/atom, so the potential's structures are approximate.", "check_against_measurements": "None of these values has been checked against measurements.", "atoms_in_the_cell": {"Ge": 19, "Sb": 16, "Se": 40, "Te": 4}, "shows_crystalline_order": false, "formation_energy_ev_per_atom": -0.138, "r2scan_gap_ev": 0.967, "r2scan_gap_without_tail_states_ev": 1.454, "hse06_gap_ev": 1.347, "hse06_gap_without_tail_states_ev": 1.836, "relaxation": {"converged": true, "steps": 21, "energy_change_ev": -4.544, "largest_force_left_ev_per_angstrom": 0.051}, "structure_from_the_learned_potential": {"cubic_cell_side_angstrom": 13.365, "positions_angstrom": {"Ge": [[1.345, 1.397, 5.391], [8.695, 4.081, 4.99], [9.999, 11.956, 12.201], [0.446, 7.205, 1.544], [0.472, 6.332, 7.143], [9.082, 12.869, 9.036], [0.53, 11.899, 5.906], [8.931, 6.143, 11.912], [7.518, 10.395, 6.931], [0.276, 4.456, 3.874], [6.215, 4.496, 4.692], [5.363, 12.515, 1.382], [2.986, 10.258, 7.873], [8.296, 3.321, 1.268], [3.338, 8.935, 1.016], [5.791, 8.383, 6.661], [6.389, 2.88, 7.76], [3.28, 6.561, 4.494], [13.109, 9.661, 12.911]], "Sb": [[3.07, 11.273, 11.132], [12.954, 12.717, 10.698], [5.807, 5.972, 1.032], [5.228, 6.143, 10.253], [2.875, 4.083, 12.751], [10.392, 6.363, 5.345], [2.882, 3.269, 6.527], [6.666, 9.537, 13.204], [2.98, 2.081, 9.241], [10.169, 10.028, 6.663], [10.475, 12.573, 5.242], [10.9, 4.4, 8.745], [10.511, 2.274, 12.03], [8.312, 11.593, 3.444], [2.963, 0.323, 1.827], [12.637, 5.627, 10.811]], "Se": [[8.818, 4.008, 10.783], [0.648, 10.073, 7.406], [12.474, 11.428, 4.069], [2.58, 12.736, 4.983], [5.555, 4.328, 12.298], [0.088, 1.981, 3.49], [0.022, 7.482, 9.165], [6.17, 5.237, 7.945], [3.369, 12.436, 8.777], [7.302, 0.284, 2.147], [12.865, 7.359, 5.223], [4.139, 9.966, 5.851], [8.6, 0.449, 11.539], [5.655, 7.084, 4.315], [12.104, 8.79, 1.633], [2.499, 4.551, 10.201], [7.228, 11.258, 9.144], [10.916, 7.367, 11.647], [7.421, 7.593, 10.756], [13.177, 0.512, 7.042], [9.863, 6.661, 7.827], [13.267, 4.05, 7.227], [2.074, 8.223, 3.174], [13.037, 5.005, 1.495], [9.38, 8.666, 4.611], [9.772, 2.99, 3.196], [2.816, 4.466, 3.519], [9.12, 10.344, 0.351], [2.845, 6.659, 6.872], [8.49, 5.995, 0.941], [11.991, 12.89, 13.14], [11.884, 1.656, 9.904], [3.711, 9.076, 9.786], [10.846, 11.15, 10.054], [5.195, 2.122, 5.785], [5.563, 1.812, 9.681], [1.48, 7.676, 12.797], [6.943, 12.273, 5.552], [5.922, 3.676, 2.35], [5.645, 10.277, 2.291]], "Te": [[2.667, 1.288, 12.506], [8.879, 2.375, 7.031], [1.772, 11.161, 1.014], [5.694, 12.039, 12.102]]}}, "structure_relaxed_by_dft": {"cubic_cell_side_angstrom": 13.365, "positions_angstrom": {"Ge": [[1.394, 1.487, 5.636], [8.313, 4.176, 4.759], [9.016, 11.526, 12.185], [0.414, 7.332, 1.805], [0.403, 6.515, 7.103], [9.565, 12.904, 8.772], [0.457, 12.03, 6.059], [8.938, 6.249, 11.644], [7.603, 10.466, 6.884], [0.911, 4.534, 4.051], [5.798, 3.577, 4.183], [5.641, 12.303, 1.117], [2.799, 10.526, 8.282], [7.992, 2.262, 1.231], [3.457, 9.108, 1.148], [5.855, 8.688, 6.987], [6.365, 2.946, 7.742], [3.64, 6.882, 4.735], [13.144, 9.673, 13.094]], "Sb": [[3.099, 11.842, 11.344], [12.643, 12.29, 11.222], [6.267, 6.368, 1.148], [5.362, 6.882, 9.104], [2.908, 4.381, 12.91], [10.692, 6.086, 5.262], [2.81, 3.448, 6.707], [6.409, 8.944, 13.078], [2.818, 2.326, 9.414], [10.111, 9.726, 6.489], [10.381, 12.291, 5.115], [10.883, 4.163, 8.752], [10.367, 1.839, 12.115], [8.544, 11.023, 3.319], [3.513, 0.419, 1.926], [12.565, 5.481, 10.764]], "Se": [[8.888, 4.133, 10.619], [0.474, 10.345, 7.744], [12.653, 11.518, 4.104], [2.6, 12.792, 5.338], [5.226, 5.355, 12.358], [0.595, 2.184, 3.516], [0.164, 7.382, 9.276], [6.302, 5.27, 7.276], [3.504, 12.698, 8.87], [7.96, 12.967, 1.561], [12.791, 7.713, 5.337], [4.023, 10.073, 6.342], [8.545, 0.9, 10.614], [5.907, 7.599, 4.793], [12.08, 8.945, 1.791], [2.477, 4.739, 10.38], [7.33, 11.771, 8.822], [10.99, 7.376, 11.56], [7.464, 7.845, 10.51], [12.998, 0.678, 7.04], [9.963, 6.348, 7.714], [13.172, 4.244, 6.915], [2.199, 8.334, 3.354], [13.056, 5.129, 1.996], [9.274, 8.16, 4.547], [9.441, 2.857, 3.037], [3.738, 4.823, 3.539], [8.907, 9.379, 0.166], [2.762, 6.842, 6.974], [8.644, 5.642, 0.594], [11.12, 12.667, 13.322], [12.345, 1.463, 10.464], [3.214, 9.335, 10.287], [10.699, 10.979, 10.135], [4.943, 1.971, 5.951], [5.429, 2.177, 9.759], [1.248, 7.67, 12.967], [6.896, 11.947, 5.119], [5.633, 2.544, 2.008], [5.59, 10.122, 2.172]], "Te": [[2.69, 1.474, 12.794], [8.603, 2.241, 6.647], [1.907, 11.316, 1.231], [5.844, 12.177, 11.917]]}}, "run_times": ["a learned potential's quench at 0.5 K/ps in LAMMPS, 4 melts to a run, 4 runs (399 to 401 atoms): 7,008 to 7,135 s each on 4 vCPUs (AMD EPYC).", "a learned potential's quench of 6 small cells in LAMMPS (79 atoms): 231 s on 4 vCPUs (AMD EPYC).", "r²SCAN-D3 relaxation, 6 runs (79 to 82 atoms): 222 to 714 s each on 16 vCPUs (AMD EPYC, Intel Xeon).", "r²SCAN-D3 single point, 6 runs (79 to 82 atoms): 10 to 16 s each on 16 vCPUs (AMD EPYC).", "HSE06 single point, 6 runs (79 to 82 atoms): 23 to 76 s each on 16 vCPUs (AMD EPYC, Intel Xeon)."]}